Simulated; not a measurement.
{"material": "P6/mmm YGa₂(11-20) on Pm-3m CsCl(110)", "family": "metals on semiconductors and insulators", "design": {"substrate": "CsCl", "film": "YGa2", "fit": 1}, "method": "One abrupt interface between two stoichiometric slabs in vacuum, at 0 K, with the film strained to the substrate. Indices are on the axes of each space group's standard setting. Each crystal was relaxed beforehand in r²SCAN+rVV10 in VASP. The learned potential PET-MAD ranked its faces and endings, and with D3 chose the arrangement, and but for magnetic metals and some other magnets set the film's thinning and inner displacements and each slab's far face, which DFT holds as they are. r²SCAN+rVV10 in our DFT code (PAW, 480 eV, dipole correction) relaxed up to 6 Å on each side of the interface, and the same atoms of each slab alone, for up to three pairs of endings. The values are those of the pair with the highest work of separation less the cost of its two cuts, which is the potential's less what the bare slabs gain in DFT. Band edges are those of the unstrained bulk crystals in HSE06, plus any spin–orbit shift from r²SCAN in VASP, lined up by the atoms' potentials in each slab's middle, and followed to the interface along any field there.", "check_against_measurements": {"summary": "The barriers were compared with published measurements on 249 pairs, whatever face was measured and with a pair's two barriers related by its measured gap, and were 0.45 eV off for electrons and 0.53 for holes (root mean square), with the largest misses on wide gaps. Their differences between two substrates under one metal beat predicting none, though for electrons only narrowly without the gaps of over 5 eV, but those between two metals on one substrate didn't: they were 0.44 eV off against 0.38, though 70% of those measured at 0.2 eV or more had the right sign. The works were compared with those of 62 pairs, mostly from liquid drops on ceramics or glass and then raised by 28% (the median by which the solid metals' calculated surface energies exceed their liquids' measured surface tensions), and were 0.76 J/m² too high on average, most of all on nitrides, SiC and diamond, and their differences were worse than predicting none (1.04 against 0.54 J/m²). The dipole is unchecked. Where two metals' barriers were calculated to differ by 0.65 eV or more, the measured difference was typically a third of that, so a ranking of metals is the calculation's, and may not hold in real contacts. The 25 electron barriers that were calculated at 0.6 eV or less, with 1.5 eV or more for holes, were 0.5 eV too low on average. About a fifth of the library was added after this comparison: most of its magnets, ordered alloys and semimetals, every crystal of over 24 atoms, and those with Pr, Nd or a noble gas. Eleven electron barriers with those metals, seven of them Cr's, were then 0.77 eV off, or 0.43 without Cr on BN, which was 2.2 eV too low. Three more were stopped unfinished.", "properties": {"electron barrier": {"bar": "missed, with an error in a change of substrate of 0.63 eV, against a bar of 0.40 and 1.31 for predicting no change", "least_change_taken_as_resolved": "0.65 eV"}, "hole barrier": {"bar": "missed, with an error in a change of substrate of 0.80 eV, against a bar of 0.40 and 1.71 for predicting no change", "least_change_taken_as_resolved": "0.8 eV"}}, "failed": {"a barrier's change between two metals on one substrate": "an error of 0.44 eV, against a bar of 0.40 and 0.38 for predicting no change", "work of separation": "an error in a change of 1.04 J/m², against a bar of 0.45 and 0.54 for predicting no change"}}, "known_limit": "Against measurements of liquid metals on crystals with a gap, this method's works of separation did worse than predicting no change. They are those of ideal, clean faces, and can be many times the measured ones, above all on diamond, SiC and nitrides.", "warnings": ["Nothing tests how far the two crystals would react in time, or whether this interface could be grown. Other faces, endings or oxygen contents can give very different values."], "caution": "Some of these results are doubtful; see the notes after them.", "substrate": {"formula": "CsCl", "space_group": "Pm-3m", "lattice_lengths_A": [4.092, 4.092, 4.092], "face": "(110)", "cells_in_the_ending": 1, "outer_planes_before_relaxing": "CsCl, CsCl at 2.9 Å", "on_the_relaxed_bare_face": "each element's outermost atom lies at a depth of 0.0 Å for Cs and 0.0 Å for Cl", "hse06_gap_eV": 6.59, "r2scan_rvv10_gap_without_spin_orbit_coupling_eV": 5.82, "spin_orbit_coupling_included": true, "bare_ionisation_energy_eV": 6.46, "bare_electron_affinity_eV": -0.13}, "film": {"formula": "YGa2", "space_group": "P6/mmm", "lattice_lengths_A": [4.164, 4.164, 4.111], "face": "(11-20)", "cells_in_the_ending": 1, "outer_planes_before_relaxing": "YGa₂, YGa₂ at 2.1 Å", "on_the_relaxed_bare_face": "each element's outermost atom lies at a depth of 0.0 Å for Ga and 0.3 Å for Y", "note": "The lattice lengths are the unstrained crystal's, and the bare levels the strained film's.", "bare_work_function_eV": 4.39}, "fit": "5 cells of YGa₂(11-20) on 6 of CsCl(110), with [1-100] along [1-11], in 142.1 Å² and 174 atoms; the film is strained by −1.7% and −2.5% in the plane and +1.5% along its normal", "values": {"electron_barrier_eV": 2.19, "hole_barrier_eV": 4.4, "work_of_separation_J_per_m2": 0.46, "shortest_distance_across_A": 2.73, "interface_dipole_eV": 2.33}, "standard_errors": {}, "definitions": {"electron_barrier_eV": "The substrate's conduction edge less the Fermi level.", "hole_barrier_eV": "The Fermi level less the substrate's valence edge.", "work_of_separation_J_per_m2": "The energy to part the interface into two relaxed slabs, with the film still strained.", "shortest_distance_across_A": "The shortest distance between an atom of the substrate and one of the film.", "interface_dipole_eV": "How far joining raises the film's levels against the substrate's, from where a common vacuum level puts them."}, "search": ["the learned potential PET-MAD, with D3's dispersion, relaxed 32 placings, and has a work of separation of 0.54 J/m² for this one", "CsCl ends, before relaxing and in one cell of its face, in CsCl, CsCl at 2.9 Å", "YGa₂ ends, before relaxing and in one cell of its face, in YGa₂, YGa₂ at 2.1 Å"], "other_endings": [], "bonding": "shortest distance across 2.73 Å (Y–Cl, the film's atom first); contacts within 1.17 times their covalent radii and 0.7 Å of both atoms' shortest: Y–Cl 2.8 per nm² at 2.73–2.78 Å, Ga–Cs 7.0 per nm² at 3.45–4.22 Å, Y–Cs 0.7 per nm² at 3.77 Å", "structure": {"cell_A": [[4.092, 5.788, 0.0], [-16.37, 11.575, 0.0], [0.0, 0.0, 46.08]], "symbols": "Cs Cl Cs Cl Cs Cl Cs Cl Cs Cl Cs Cl Cs Cl Cs Cl Cs Cl Cs Cl Cs Cl Cs Cl Cs Cl Cs Cl Cs Cl Cs Cl Cs Cl Cs Cl Cs Cl Cs Cl Cs Cl Cs Cl Cs Cl Cs Cl Cs Cl Cs Cl Cs Cl Cs Cl Cs Cl Cs Cl Cs Cl Cs Cl Cs Cl Cs Cl Cs Cl Cs Cl Cs Cl Cs Cl Cs Cl Cs Cl Cs Cl Cs Cl Y Ga Ga Y Ga Ga Y Ga Ga Y Ga Ga Y Ga Ga Y Ga Ga Y Ga Ga Y Ga Ga Y Ga Ga Y Ga Ga Y Ga Ga Y Ga Ga Y Ga Ga Y Ga Ga Y Ga Ga Y Ga Ga Y Ga Ga Y Ga Ga Y Ga Ga Y Ga Ga Y Ga Ga Y Ga Ga Y Ga Ga Y Ga Ga Y Ga Ga Y Ga Ga Y Ga Ga Y Ga Ga Y Ga Ga Y Ga Ga", "substrate_atoms": 84, "positions_from_the_learned_potential_A": [[-16.37, 11.57, 7.11], [-10.23, 14.47, 7.14], [-12.27, 14.48, 10.0], [-14.33, 11.58, 9.98], [-12.28, 11.58, 12.91], [-10.23, 14.47, 12.91], [-12.28, 14.47, 15.81], [-10.23, 11.58, 15.81], [-12.28, 11.58, 18.7], [-10.23, 14.47, 18.7], [-12.26, 14.45, 21.78], [-10.24, 11.62, 21.67], [-12.5, 11.04, 24.75], [-10.92, 14.18, 25.16], [-8.18, 11.57, 7.11], [-6.14, 8.68, 7.14], [-8.18, 8.69, 10.0], [-6.14, 11.58, 9.98], [-4.09, 11.58, 12.91], [-6.14, 8.68, 12.91], [-8.18, 8.68, 15.81], [-6.14, 5.79, 15.81], [-4.09, 11.58, 18.7], [-6.14, 8.68, 18.7], [-8.22, 8.7, 21.51], [-6.12, 5.8, 21.81], [-7.83, 6.44, 24.92], [-5.41, 9.15, 25.21], [-12.27, 11.57, 7.11], [-10.23, 8.68, 7.14], [-12.27, 8.69, 10.0], [-10.23, 11.58, 9.98], [-8.18, 11.58, 12.91], [-10.23, 8.68, 12.91], [-8.18, 14.47, 15.81], [-6.14, 11.58, 15.81], [-8.18, 11.58, 18.7], [-10.23, 8.68, 18.7], [-12.23, 8.66, 21.51], [-6.15, 11.53, 21.66], [-8.16, 11.58, 24.7], [-10.22, 8.68, 24.26], [-8.18, 5.79, 7.11], [-2.05, 8.68, 7.14], [-4.08, 8.69, 10.0], [-6.14, 5.79, 9.98], [-4.09, 5.79, 12.91], [-2.05, 8.68, 12.91], [-4.09, 8.68, 15.81], [-2.05, 5.79, 15.81], [-4.09, 5.79, 18.7], [-2.05, 8.68, 18.7], [-4.11, 8.73, 21.83], [-2.11, 5.86, 21.54], [-4.07, 5.31, 24.77], [-1.91, 7.94, 25.52], [0.0, 5.79, 7.11], [-14.32, 14.47, 7.14], [0.01, 2.9, 10.0], [2.04, 5.79, 9.98], [0.0, 0.0, 12.91], [2.05, 2.89, 12.91], [-0.0, 2.89, 15.81], [-14.32, 11.58, 15.81], [0.0, 0.0, 18.7], [-14.32, 14.47, 18.7], [-0.01, 2.89, 21.44], [-14.34, 11.58, 21.78], [0.01, 0.45, 24.73], [1.9, 3.59, 25.54], [-4.09, 5.79, 7.11], [-2.05, 2.89, 7.14], [-4.08, 2.9, 10.0], [-2.05, 5.79, 9.98], [-0.0, 5.79, 12.91], [-2.05, 2.89, 12.91], [0.0, 8.68, 15.81], [2.05, 5.79, 15.81], [-0.0, 5.79, 18.7], [-2.05, 2.89, 18.7], [-4.1, 2.91, 21.44], [2.11, 5.72, 21.53], [0.02, 5.78, 24.2], [-2.05, 2.88, 24.07], [-3.75, 4.07, 38.68], [-2.62, 9.15, 38.97], [-4.06, 7.1, 38.96], [-1.7, 6.97, 36.66], [-4.68, 6.24, 36.67], [-2.0, 10.02, 36.67], [-3.75, 4.08, 34.53], [-2.65, 9.11, 34.51], [-4.03, 7.15, 34.51], [-1.69, 6.97, 32.33], [-4.69, 6.2, 32.39], [-1.99, 10.05, 32.37], [-3.76, 4.07, 30.24], [-2.63, 9.13, 30.18], [-4.08, 7.19, 30.25], [-1.67, 7.08, 28.06], [-4.6, 6.21, 28.08], [-2.32, 10.32, 28.03], [-7.02, 6.39, 38.68], [-5.89, 11.46, 38.97], [-7.33, 9.42, 38.96], [-4.97, 9.28, 36.66], [-7.95, 8.55, 36.67], [-5.28, 12.34, 36.67], [-7.02, 6.39, 34.53], [-5.92, 11.42, 34.51], [-7.3, 9.46, 34.51], [-4.96, 9.28, 32.39], [-7.96, 8.51, 32.42], [-5.26, 12.35, 32.4], [-7.06, 6.43, 30.31], [-5.91, 11.42, 30.26], [-7.31, 9.42, 30.27], [-5.12, 9.31, 27.9], [-8.07, 8.6, 28.04], [-5.62, 12.52, 28.01], [-10.29, 8.7, 38.68], [-9.17, 13.78, 38.97], [-10.61, 11.73, 38.96], [-8.25, 11.6, 36.66], [-11.23, 10.87, 36.67], [-8.55, 14.65, 36.67], [-10.29, 8.71, 34.53], [-9.19, 13.74, 34.51], [-10.58, 11.78, 34.51], [-8.26, 11.59, 32.4], [-11.28, 10.85, 32.44], [-8.52, 14.65, 32.4], [-10.29, 8.74, 30.38], [-9.22, 13.8, 30.22], [-10.61, 11.8, 30.32], [-8.35, 11.56, 28.45], [-11.37, 11.01, 28.07], [-8.14, 14.43, 27.96], [-13.57, 11.02, 38.68], [-12.44, 16.09, 38.97], [-13.88, 14.05, 38.96], [-11.52, 13.91, 36.66], [-14.5, 13.18, 36.67], [-11.82, 16.97, 36.67], [-13.57, 11.02, 34.53], [-12.47, 16.05, 34.51], [-13.85, 14.09, 34.51], [-11.53, 13.92, 32.43], [-14.5, 13.16, 32.37], [-11.82, 17.01, 32.39], [-13.55, 10.96, 30.44], [-12.38, 15.99, 30.24], [-13.84, 14.04, 30.16], [-11.3, 14.03, 27.85], [-13.94, 12.68, 28.02], [-11.94, 17.09, 28.08], [-0.47, 1.76, 38.68], [0.65, 6.83, 38.97], [-0.79, 4.79, 38.96], [1.58, 4.65, 36.66], [-1.41, 3.92, 36.67], [1.27, 7.7, 36.67], [-0.47, 1.76, 34.53], [0.63, 6.79, 34.51], [-0.75, 4.83, 34.51], [1.57, 4.64, 32.33], [-1.43, 3.91, 32.36], [1.29, 7.72, 32.35], [-0.43, 1.77, 30.28], [0.66, 6.81, 30.15], [-0.77, 4.8, 30.15], [1.61, 4.48, 28.07], [-1.62, 4.08, 27.88], [1.61, 7.47, 27.86]], "relaxed_positions_A": [[-16.37, 11.57, 7.11], [-10.23, 14.47, 7.14], [-12.27, 14.48, 10.0], [-14.33, 11.58, 9.98], [-12.28, 11.58, 12.91], [-10.23, 14.47, 12.91], [-12.28, 14.47, 15.81], [-10.23, 11.58, 15.81], [-12.28, 11.58, 18.7], [-10.23, 14.47, 18.7], [-12.27, 14.46, 21.82], [-10.24, 11.64, 21.63], [-12.48, 11.12, 24.71], [-10.84, 14.28, 25.1], [-8.18, 11.57, 7.11], [-6.14, 8.68, 7.14], [-8.18, 8.69, 10.0], [-6.14, 11.58, 9.98], [-4.09, 11.58, 12.91], [-6.14, 8.68, 12.91], [-8.18, 8.68, 15.81], [-6.14, 5.79, 15.81], [-4.09, 11.58, 18.7], [-6.14, 8.68, 18.7], [-8.21, 8.69, 21.53], [-6.13, 5.81, 21.82], [-7.82, 6.44, 24.96], [-5.43, 9.14, 25.18], [-12.27, 11.57, 7.11], [-10.23, 8.68, 7.14], [-12.27, 8.69, 10.0], [-10.23, 11.58, 9.98], [-8.18, 11.58, 12.91], [-10.23, 8.68, 12.91], [-8.18, 14.47, 15.81], [-6.14, 11.58, 15.81], [-8.18, 11.58, 18.7], [-10.23, 8.68, 18.7], [-12.25, 8.66, 21.54], [-6.15, 11.53, 21.61], [-8.11, 11.61, 24.63], [-10.2, 8.71, 24.23], [-8.18, 5.79, 7.11], [-2.05, 8.68, 7.14], [-4.08, 8.69, 10.0], [-6.14, 5.79, 9.98], [-4.09, 5.79, 12.91], [-2.05, 8.68, 12.91], [-4.09, 8.68, 15.81], [-2.05, 5.79, 15.81], [-4.09, 5.79, 18.7], [-2.05, 8.68, 18.7], [-4.1, 8.74, 21.89], [-2.11, 5.88, 21.52], [-4.04, 5.33, 24.72], [-1.87, 8.06, 25.5], [0.0, 5.79, 7.11], [-14.32, 14.47, 7.14], [0.01, 2.9, 10.0], [2.04, 5.79, 9.98], [0.0, 0.0, 12.91], [2.05, 2.89, 12.91], [0.0, 2.89, 15.81], [-14.32, 11.58, 15.81], [0.0, 0.0, 18.7], [-14.32, 14.47, 18.7], [0.01, 2.89, 21.46], [-14.33, 11.58, 21.73], [-0.01, 0.4, 24.68], [1.88, 3.48, 25.4], [-4.09, 5.79, 7.11], [-2.05, 2.89, 7.14], [-4.08, 2.9, 10.0], [-2.05, 5.79, 9.98], [0.0, 5.79, 12.91], [-2.05, 2.89, 12.91], [0.0, 8.68, 15.81], [2.05, 5.79, 15.81], [0.0, 5.79, 18.7], [-2.05, 2.89, 18.7], [-4.1, 2.91, 21.46], [2.1, 5.72, 21.51], [0.01, 5.79, 24.22], [-2.04, 2.88, 24.04], [-3.75, 4.07, 38.64], [-2.63, 9.14, 38.92], [-4.07, 7.1, 38.92], [-1.71, 6.96, 36.62], [-4.69, 6.23, 36.63], [-2.01, 10.01, 36.63], [-3.75, 4.07, 34.49], [-2.65, 9.1, 34.47], [-4.04, 7.14, 34.47], [-1.69, 6.97, 32.32], [-4.68, 6.2, 32.35], [-2.0, 10.05, 32.34], [-3.77, 4.07, 30.25], [-2.58, 9.08, 30.15], [-4.11, 7.2, 30.21], [-1.65, 7.05, 28.03], [-4.5, 6.13, 28.05], [-2.3, 10.34, 28.05], [-7.03, 6.38, 38.64], [-5.9, 11.45, 38.92], [-7.34, 9.41, 38.92], [-4.98, 9.28, 36.62], [-7.96, 8.54, 36.63], [-5.28, 12.33, 36.63], [-7.03, 6.38, 34.49], [-5.93, 11.42, 34.47], [-7.31, 9.46, 34.47], [-4.97, 9.28, 32.34], [-7.96, 8.49, 32.39], [-5.29, 12.34, 32.36], [-7.07, 6.44, 30.28], [-5.88, 11.39, 30.21], [-7.34, 9.45, 30.25], [-5.15, 9.3, 27.93], [-8.1, 8.58, 28.04], [-5.76, 12.62, 27.99], [-10.3, 8.7, 38.64], [-9.18, 13.77, 38.92], [-10.61, 11.73, 38.92], [-8.25, 11.59, 36.62], [-11.24, 10.86, 36.63], [-8.56, 14.64, 36.63], [-10.3, 8.7, 34.49], [-9.2, 13.73, 34.47], [-10.58, 11.77, 34.47], [-8.27, 11.57, 32.39], [-11.27, 10.85, 32.4], [-8.51, 14.62, 32.38], [-10.3, 8.74, 30.42], [-9.25, 13.8, 30.21], [-10.62, 11.8, 30.29], [-8.42, 11.53, 28.38], [-11.49, 11.06, 28.04], [-8.08, 14.4, 27.96], [-13.57, 11.01, 38.64], [-12.45, 16.08, 38.92], [-13.89, 14.04, 38.92], [-11.53, 13.91, 36.62], [-14.51, 13.17, 36.63], [-11.83, 16.96, 36.63], [-13.58, 11.01, 34.49], [-12.48, 16.05, 34.47], [-13.86, 14.09, 34.47], [-11.53, 13.92, 32.41], [-14.49, 13.14, 32.35], [-11.86, 17.0, 32.36], [-13.57, 10.96, 30.43], [-12.34, 15.94, 30.21], [-13.87, 14.06, 30.15], [-11.26, 14.07, 27.84], [-13.91, 12.68, 28.0], [-12.0, 17.16, 28.07], [-0.48, 1.75, 38.64], [0.65, 6.82, 38.92], [-0.79, 4.78, 38.92], [1.57, 4.65, 36.62], [-1.41, 3.91, 36.63], [1.27, 7.7, 36.63], [-0.48, 1.75, 34.49], [0.62, 6.79, 34.47], [-0.76, 4.83, 34.47], [1.56, 4.63, 32.32], [-1.44, 3.91, 32.33], [1.3, 7.69, 32.32], [-0.43, 1.77, 30.31], [0.64, 6.82, 30.12], [-0.71, 4.77, 30.13], [1.61, 4.41, 27.97], [-1.63, 4.05, 27.88], [1.73, 7.39, 27.84]], "largest_force_eV_per_A": 0.039}, "notes_on_the_results": {"warnings": ["The joined cell has rearranged, moving an atom of Cl in CsCl by 1.2 Å, and another search could end elsewhere."]}, "run_times": ["structure search with the learned potential PET-MAD and D3 (174 atoms): 172 s on 16 vCPUs (Intel Xeon).", "r²SCAN+rVV10 potentials and edges of a bulk crystal in our DFT code (2 atoms): 5 s on 16 vCPUs (AMD EPYC).", "HSE06 band edges of a bulk crystal in our DFT code (2 atoms): 5 s on 16 vCPUs (AMD EPYC).", "r²SCAN+rVV10 relaxation of a slab in our DFT code, 3 runs (84 to 174 atoms): 73 to 783 s each on 16 vCPUs (Intel Xeon).", "r²SCAN+rVV10 single point of a slab in our DFT code (174 atoms): 430 s on 60 vCPUs (Intel Xeon).", "r²SCAN+rVV10 single point of a slab in our DFT code, 2 runs (84 to 90 atoms): 138 to 156 s each on 16 vCPUs (Intel Xeon)."]}